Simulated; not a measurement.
{"series": "Local modes of B_Al–Ga_Al in wurtzite AlN, by charge", "what_changes": "the charge", "about": "These values are gathered from the members' own records, and the series may have further members that aren't given here. A pair of members is compared in the methods that have both. The methods disagree on it if two put it in opposite orders, each by more than any stated margin, and it's otherwise too close to tell if one is within that margin. Signs are counted likewise. A percentage is null where the mean size is within the margin. Agreement between methods doesn't show that they're right.", "quantities": [{"quantity": "the harmonic wavenumber of the highest local vibrational mode of the defect's light atoms and their neighbours, in cm⁻¹", "methods_and_checks": ["Plane-wave PAW DFT in VASP, by finite displacements, in cells of 64 to 224 sites. Each method relaxes the defect itself, on one fixed lattice. A mode counts as local only outside the host's phonon bands, so a defect with none may still vibrate faster than one whose mode lies in a gap between them. Another method's value is for the mode that is highest in r²SCAN, though it may not be that method's own highest. It's r²SCAN's value times their ratio, which may be from a smaller cell or fewer k-points. A small v is a vacancy. For modes of heavier atoms, r²SCAN passed a check against 45 measured lines in semiconductors, with none in an oxide. It found no mode for one. Its harmonic values of the rest were 2.0% off on average and 9% at worst, and its changes between defects in one host were 8% off, with the right sign in 269 of the 270 that were over 3%. HSE06 was about 2% off, and PBEsol and RPBE 3 to 4% too low."], "members": [{"member": "0", "note": "In r²SCAN it lies in the gap between the host's phonon bands, from 577 to 623 cm⁻¹. The light atom with the largest share is B (18%), which is nearest to N at 1.66 Å and N at 1.67 Å.", "r²SCAN": 594.0, "HSE06": 612.0, "PBEsol": 616.0, "RPBE": 617.0}, {"member": "+1", "note": "In r²SCAN it lies 7% above the host's phonon bands. The light atom with the largest share is B (60%), which is nearest to N at 1.52 Å and N at 1.53 Å.", "r²SCAN": 962.0, "HSE06": 992.0, "PBEsol": 965.0, "RPBE": 969.0}], "agreement": {"margin": 10.0, "all methods": {"on_each_member's_sign": {"agree": 2, "disagree": 0}, "on_each_pair's_order": {"agree": 1, "disagree": 0}}, "HSE06 against r²SCAN": {"on_each_member's_sign": {"agree": 2, "disagree": 0}, "on_each_pair's_order": {"agree": 1, "disagree": 0}, "mean_difference": 24.0, "mean_absolute_difference_as_percent_of_the_mean_size": 3.1, "mean_absolute_difference_in_changes_between_members_as_percent_of_their_mean_size": 3.3}, "PBEsol against r²SCAN": {"on_each_member's_sign": {"agree": 2, "disagree": 0}, "on_each_pair's_order": {"agree": 1, "disagree": 0}, "mean_difference": 12.5, "mean_absolute_difference_as_percent_of_the_mean_size": 1.6, "mean_absolute_difference_in_changes_between_members_as_percent_of_their_mean_size": 5.2}, "RPBE against r²SCAN": {"on_each_member's_sign": {"agree": 2, "disagree": 0}, "on_each_pair's_order": {"agree": 1, "disagree": 0}, "mean_difference": 15.0, "mean_absolute_difference_as_percent_of_the_mean_size": 1.9, "mean_absolute_difference_in_changes_between_members_as_percent_of_their_mean_size": 4.3}}}]}